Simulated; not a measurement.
{"formula": "Ba4As2S", "space_group": "I-42d", "property": "Raman spectrum", "method": {"name": "harmonic modes at Γ, from force constants by displacements in r²SCAN+rVV10, and Born charges and Raman tensors by perturbation theory in r²SCAN, with Placzek's formula for a powder's areas at 532 nm and 300 K, off resonance", "program": "The DFT code, with our own scripts for the modes, their symmetries and their areas", "known_error": "In our tests on 40 insulators, half of 110 measured Raman lines were met within 1.4%, and nine in ten within 7%; the line of largest area was the one that is measured strongest in 8 of 10 crystals (whose spectra we took from memory), and no efficiency was set against a measured one."}, "notes": ["Strongest means of largest area. Widths aren't calculated, and a narrow line may stand taller.", "Only a few kinds of bond are examined in naming a mode's motion, so it may also stretch others.", "Stability away from Γ wasn't calculated.", "The remaining notes are on the crystal's structure and ground state.", "The gap in r²SCAN+rVV10 is typically 20 to 30% too narrow, by our tests."], "caution": "Some of these results are doubtful; see the notes after them.", "structure": {"cell": {"a": 9.819, "c": 9.806}, "sites": [["Ba", "16e", 0.0692, 0.1837, 0.3083], ["As", "8d", 0.3729, 0.25, 0.125], ["S", "4a", 0, 0, 0]], "relaxed_in": "r²SCAN+rVV10", "starting_structure": "a guess, made by putting other elements into another crystal's structure, and relaxing or resizing it with learned potentials"}, "values": {"lines_allowed_by_symmetry": 24, "strongest_line_cm-1": 116, "strongest_line_percent_of_area": 39, "strongest_line_efficiency_1e-9_per_cm_per_sr": 1800, "total_efficiency_1e-9_per_cm_per_sr": 4600, "lines": [{"frequency_cm-1": 47, "symmetry": "E", "area_percent_of_strongest": null, "kinetic_energy_and_motion": "Ba 93%"}, {"frequency_cm-1": 50, "symmetry": "B2", "area_percent_of_strongest": 9, "kinetic_energy_and_motion": "Ba 90%"}, {"frequency_cm-1": 52, "symmetry": "E", "area_percent_of_strongest": "<1", "kinetic_energy_and_motion": "Ba 94%"}, {"frequency_cm-1": 66, "symmetry": "B2", "area_percent_of_strongest": 9, "kinetic_energy_and_motion": "Ba 78%, S 15%; stretches Ba–S"}, {"frequency_cm-1": 67, "symmetry": "A1", "area_percent_of_strongest": 65, "kinetic_energy_and_motion": "Ba 99%"}, {"frequency_cm-1": 77, "symmetry": "B1", "area_percent_of_strongest": 4, "kinetic_energy_and_motion": "Ba 70%, S 18%; stretches Ba–S and Ba–As"}, {"frequency_cm-1": 78, "symmetry": "E", "area_percent_of_strongest": 3, "kinetic_energy_and_motion": "Ba 82%, As 17%"}, {"frequency_cm-1": 82, "symmetry": "E", "area_percent_of_strongest": 7, "kinetic_energy_and_motion": "Ba 88%"}, {"frequency_cm-1": 84, "symmetry": "A1", "area_percent_of_strongest": 8, "kinetic_energy_and_motion": "As 55%, Ba 45%; stretches Ba–As"}, {"frequency_cm-1": 89, "symmetry": "B1", "area_percent_of_strongest": 3, "kinetic_energy_and_motion": "Ba 80%, S 16%; stretches Ba–S"}, {"frequency_cm-1": 99, "symmetry": "B2", "area_percent_of_strongest": "<1", "kinetic_energy_and_motion": "S 52%, Ba 36%; stretches Ba–S"}, {"frequency_cm-1": 99, "symmetry": "A1", "area_percent_of_strongest": 18, "kinetic_energy_and_motion": "Ba 56%, As 44%"}, {"frequency_cm-1": 99, "symmetry": "E", "area_percent_of_strongest": "<1", "kinetic_energy_and_motion": "As 55%, Ba 42%; stretches Ba–As"}, {"frequency_cm-1": 103, "symmetry": "B1", "area_percent_of_strongest": 18, "kinetic_energy_and_motion": "As 79%, Ba 21%; stretches Ba–As"}, {"frequency_cm-1": 115, "symmetry": "B1", "area_percent_of_strongest": "<1", "kinetic_energy_and_motion": "Ba 77%, S 20%; stretches Ba–S and Ba–As"}, {"frequency_cm-1": 116, "symmetry": "E", "area_percent_of_strongest": 3, "kinetic_energy_and_motion": "Ba 92%"}, {"frequency_cm-1": 116, "symmetry": "A1", "area_percent_of_strongest": 100, "kinetic_energy_and_motion": "Ba 100%"}, {"frequency_cm-1": 128, "symmetry": "B1", "area_percent_of_strongest": "<1", "kinetic_energy_and_motion": "Ba 51%, S 46%; stretches Ba–S"}, {"frequency_cm-1": 130, "symmetry": "B2", "area_percent_of_strongest": "<1", "kinetic_energy_and_motion": "As 84%, Ba 16%; stretches Ba–As"}, {"frequency_cm-1": 133, "symmetry": "E", "area_percent_of_strongest": "<1", "kinetic_energy_and_motion": "As 74%, Ba 21%; stretches Ba–As"}, {"frequency_cm-1": 144, "symmetry": "E", "area_percent_of_strongest": 3, "kinetic_energy_and_motion": "As 86%; stretches Ba–As"}, {"frequency_cm-1": 156, "symmetry": "B2", "area_percent_of_strongest": 1, "kinetic_energy_and_motion": "As 68%, S 27%; stretches Ba–As"}, {"frequency_cm-1": 171, "symmetry": "E", "area_percent_of_strongest": 1, "kinetic_energy_and_motion": "S 88%; stretches Ba–S"}, {"frequency_cm-1": 179, "symmetry": "E", "area_percent_of_strongest": 3, "kinetic_energy_and_motion": "S 92%; stretches Ba–S"}], "optical_modes_by_where_symmetry_allows_them": {"Raman": "4A1 + 5B1", "Raman and infrared": "5B2 + 10E", "neither Raman nor infrared": "5A2"}, "mean_electronic_permittivity": 7.48}, "ground_state": {"method": "r²SCAN+rVV10", "program": "dft", "energy_above_hull_meV_per_atom": 0, "magnetic_order": "none"}, "notes_on_the_results": {"notes": ["Its lines under 50 cm⁻¹ aren't counted among the strongest, in the shares or in the efficiencies. They lie close to the laser's own line, and their areas go nearly as the inverse square of an unsure frequency. As calculated, and in percent of the strongest line above 50 cm⁻¹, the area is 10 at 47 cm⁻¹.", "In the vibration at 116 cm⁻¹, with the largest move of an atom taken as 0.1 Å, the first-order changes of length include −0.05 to +0.07 Å for Ba–As (3.22 to 3.59 Å long, and changing most at 3.59) and −0.07 to −0.04 Å for Ba–S (3.23 to 3.59 Å long, and changing most at 3.23).", "With a least direct gap of only 1.44 eV in r²SCAN+rVV10, the Raman strengths are rough, and in our test a gap of 1.2 eV gave ZnO the wrong strongest line. They grow fast as a gap narrows, so any error in the gap shows in them, and a laser of 2.33 eV that is near the real gap, or above it, gives other strengths, by resonance.", "Polar modes are given at their transverse frequencies, with only the Raman area that is scattered within about 15 cm⁻¹ of those. Their longitudinal and oblique waves scatter at other frequencies, up to 207 cm⁻¹, and are left out of the lines, the total and the shares."]}, "run_times": {"this_property": ["r²SCAN+rVV10 finite-difference Γ-point phonons with their ground state (14 atoms, 4×4×4 k-mesh): 1.8 min on 16 vCPUs (AMD EPYC).", "r²SCAN DFPT permittivity and Born charges with their ground state (14 atoms, 4×4×4 k-mesh, further k-points of its own for the field's response): 33 s on 16 vCPUs (AMD EPYC).", "r²SCAN DFPT Raman tensors and χ⁽²⁾ with their ground state (14 atoms, 3×3×3 k-mesh, 5×5×5 k-mesh for the density and further k-points of its own for the field's response): 7.8 min on 16 vCPUs (Intel Xeon).", "Together these used 2.7 vCPU-hours."]}}